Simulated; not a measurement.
{"material": "amorphous Si₇₈Al₁₁Ta₁₁ oxide", "family": "silicate, aluminate and oxynitride glasses", "design": {"Al": 11, "Mg": 0, "Sr": 0, "La": 0, "Y": 0, "Sc": 0, "Ta": 11, "Ti": 0, "nitrogen": 0}, "nominal_atomic_percent": {"Si": 26.0, "Al": 3.67, "Ta": 3.67, "O": 66.67}, "method": "One small cell of this glass, which a learned potential quenched from the melt. r²SCAN in the DFT code relaxed the atoms without spin, in a cell whose volume the potential had set, and HSE06 was run on the result. A gap lies between a cell's highest filled and lowest empty levels at Γ, so tail and defect states count. The formation energy is from the elements' crystals and O₂ and N₂ molecules, with no correction. The quench is many orders of magnitude faster than any real melt's, and the glass has no hydrogen or pores, so a deposited film may be denser or lighter. This composition may crystallise or unmix when it is really melted.", "check_against_measurements": "None of these values has been checked against measurements.", "atoms_in_the_cell": {"Al": 3, "O": 54, "Si": 21, "Ta": 3}, "shows_crystalline_order": false, "formation_energy_ev_per_atom": -2.939, "r2scan_gap_ev": 3.61, "hse06_gap_ev": 4.814, "relaxation": {"converged": true, "steps": 6, "energy_change_ev": -0.106, "largest_force_left_ev_per_angstrom": 0.04}, "structure_from_the_learned_potential": {"cubic_cell_side_angstrom": 10.772, "positions_angstrom": {"Al": [[7.608, 3.43, 0.771], [10.434, 3.612, 10.691], [1.795, 10.769, 4.536]], "O": [[7.485, 4.41, 10.118], [0.931, 0.795, 5.82], [1.588, 5.466, 8.14], [10.4, 5.168, 3.524], [8.489, 10.178, 5.44], [4.134, 4.953, 1.265], [3.538, 4.527, 6.748], [3.29, 10.411, 5.282], [6.026, 7.575, 8.768], [8.228, 0.068, 0.81], [7.377, 0.668, 3.34], [1.422, 5.219, 5.4], [1.221, 3.152, 7.069], [4.602, 0.894, 10.246], [5.976, 2.964, 1.095], [2.09, 5.95, 2.862], [5.675, 10.373, 1.494], [4.609, 9.18, 10.1], [5.599, 2.006, 8.034], [3.02, 10.196, 1.115], [2.52, 6.723, 0.379], [1.759, 1.057, 2.831], [1.142, 10.142, 8.071], [7.276, 1.57, 5.938], [4.152, 3.364, 9.919], [10.005, 8.64, 6.964], [3.005, 1.529, 8.265], [9.552, 9.964, 9.309], [8.988, 7.798, 4.572], [0.462, 7.937, 9.214], [1.651, 3.481, 3.375], [5.784, 3.59, 5.911], [0.923, 2.68, 0.822], [7.462, 8.06, 6.676], [0.042, 1.511, 9.168], [3.333, 7.616, 8.532], [8.112, 5.965, 8.102], [8.323, 4.152, 2.171], [9.931, 4.224, 9.117], [4.525, 8.099, 5.006], [4.278, 7.238, 2.479], [1.405, 9.537, 3.295], [4.731, 9.431, 7.329], [5.875, 10.298, 5.119], [3.435, 2.522, 1.598], [9.085, 2.399, 0.242], [7.681, 9.013, 2.551], [6.613, 6.982, 3.736], [10.432, 5.076, 0.876], [0.388, 10.568, 0.92], [5.773, 6.006, 6.798], [7.821, 3.408, 7.674], [4.589, 5.541, 4.52], [8.806, 6.74, 2.191]], "Si": [[8.375, 4.489, 8.788], [1.907, 2.549, 2.086], [6.887, 6.862, 7.595], [10.636, 9.206, 8.34], [6.621, 2.648, 6.929], [4.353, 1.97, 9.077], [7.248, 0.323, 4.94], [3.251, 6.196, 1.769], [5.011, 7.006, 3.923], [4.716, 8.506, 8.656], [4.484, 10.366, 0.396], [1.652, 10.378, 1.957], [4.571, 9.572, 5.697], [1.189, 4.985, 3.808], [8.76, 8.663, 5.923], [4.496, 3.452, 0.77], [9.482, 5.259, 2.17], [4.907, 4.925, 5.988], [8.023, 7.626, 3.262], [7.214, 10.456, 2.035], [1.921, 4.562, 6.795]], "Ta": [[1.919, 6.814, 9.365], [9.816, 0.568, 10.616], [1.24, 1.305, 7.63]]}}, "structure_relaxed_by_dft": {"cubic_cell_side_angstrom": 10.772, "positions_angstrom": {"Al": [[7.599, 3.441, 0.768], [10.432, 3.63, 10.686], [1.78, 0.006, 4.544]], "O": [[7.488, 4.409, 10.112], [0.915, 0.805, 5.825], [1.609, 5.467, 8.145], [10.396, 5.173, 3.521], [8.481, 10.161, 5.426], [4.108, 4.929, 1.251], [3.556, 4.538, 6.755], [3.275, 10.417, 5.293], [6.002, 7.556, 8.77], [8.286, 0.069, 0.877], [7.344, 0.675, 3.352], [1.432, 5.223, 5.396], [1.274, 3.15, 7.081], [4.663, 0.876, 10.222], [5.974, 2.948, 1.091], [2.076, 5.962, 2.856], [5.709, 10.362, 1.476], [4.573, 9.145, 10.121], [5.607, 2.038, 8.013], [3.048, 10.232, 1.14], [2.487, 6.708, 0.384], [1.746, 1.082, 2.838], [1.102, 10.141, 8.042], [7.309, 1.572, 5.947], [4.152, 3.332, 9.911], [9.959, 8.636, 6.981], [3.036, 1.47, 8.26], [9.547, 9.98, 9.322], [8.976, 7.766, 4.597], [0.446, 7.942, 9.213], [1.673, 3.505, 3.369], [5.784, 3.576, 5.871], [0.927, 2.716, 0.82], [7.419, 8.072, 6.679], [0.067, 1.504, 9.151], [3.309, 7.59, 8.55], [8.123, 5.997, 8.126], [8.345, 4.145, 2.155], [9.937, 4.239, 9.109], [4.515, 8.102, 4.992], [4.276, 7.217, 2.471], [1.41, 9.555, 3.288], [4.666, 9.405, 7.339], [5.868, 10.305, 5.165], [3.439, 2.499, 1.585], [9.092, 2.392, 0.205], [7.677, 9.013, 2.602], [6.605, 6.973, 3.746], [10.435, 5.1, 0.861], [0.431, 10.593, 0.897], [5.79, 5.992, 6.785], [7.817, 3.451, 7.658], [4.57, 5.542, 4.514], [8.8, 6.735, 2.193]], "Si": [[8.38, 4.508, 8.786], [1.91, 2.569, 2.083], [6.881, 6.856, 7.595], [10.609, 9.211, 8.339], [6.636, 2.671, 6.906], [4.381, 1.957, 9.06], [7.245, 0.322, 4.949], [3.243, 6.18, 1.768], [5.008, 7.0, 3.92], [4.702, 8.491, 8.666], [4.504, 10.368, 0.4], [1.668, 10.418, 1.964], [4.552, 9.563, 5.699], [1.186, 4.991, 3.802], [8.724, 8.649, 5.925], [4.495, 3.424, 0.761], [9.489, 5.263, 2.159], [4.919, 4.919, 5.968], [8.023, 7.604, 3.28], [7.23, 10.447, 2.058], [1.942, 4.569, 6.786]], "Ta": [[1.889, 6.811, 9.379], [9.831, 0.591, 10.623], [1.27, 1.299, 7.629]]}}, "run_times": ["a learned potential's quench at 7 K/ps in LAMMPS, 4 melts to a run, 4 runs (399 to 402 atoms): 3,677 to 4,582 s each on 4 vCPUs (AMD EPYC).", "a learned potential's quench of 6 small cells in LAMMPS (81 atoms): 271 s on 4 vCPUs (AMD EPYC).", "r²SCAN relaxation, 6 runs (81 atoms): 36 to 46 s each on 16 vCPUs (AMD EPYC).", "r²SCAN single point, 6 runs (81 atoms): 7 to 12 s each on 16 vCPUs (AMD EPYC).", "HSE06 single point, 6 runs (81 atoms): 13 to 24 s each on 16 vCPUs (AMD EPYC, Intel Xeon)."]}